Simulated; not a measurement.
{"material": "I4₁/amd GdVO₄(110) on Pna2₁ CdP₂(010)", "family": "junctions of semiconductors and insulators", "design": {"substrate": "CdP2", "film": "GdVO4", "fit": 1}, "method": "One abrupt interface between two stoichiometric slabs in vacuum, at 0 K, with the film strained to the substrate. Indices are on the axes of each space group's standard setting. Each crystal was relaxed beforehand in r²SCAN+rVV10 in VASP. The learned potential PET-MAD ranked its faces and endings, and with D3 chose the arrangement, and but for magnetic metals and some other magnets set the film's thinning and inner displacements and each slab's far face, which DFT holds as they are. r²SCAN+rVV10 in our DFT code (PAW, 480 eV, dipole correction) relaxed up to 6 Å on each side of the interface, and the same atoms of each slab alone, for up to three pairs of endings. The values are those of the pair with the highest work of separation less the cost of its two cuts, which is the potential's less what the bare slabs gain in DFT. Band edges are those of the unstrained bulk crystals in HSE06, plus any spin–orbit shift from r²SCAN in VASP, lined up by the atoms' potentials in each slab's middle, and followed to the interface along any field there.", "check_against_measurements": {"summary": "The valence offsets were compared with published measurements on 103 pairs, whatever face was measured, and the conduction offsets on 40, many of them derived from measured gaps. They were 0.91 and 0.93 eV off (root mean square). Half of the valence offsets were within 0.38 eV, but 19 missed by over 1 eV, and the worst by 3.9 eV. Sorted afterwards, those with a face that is said to be made neutral by a partly filled plane, or with a warning of a field, did no better than predicting no change, and those with a gap of over 6 eV were about 1.2 eV off. The work and the dipole are unchecked. About a fifth of the library was added after this comparison: most of its magnets, ordered alloys and semimetals, every crystal of over 24 atoms, and those with Pr, Nd or a noble gas.", "properties": {"valence offset": {"bar": "missed, with a mean error in a change of 0.92 eV, against a bar of 0.35 and 1.76 for predicting no change", "least_change_taken_as_resolved": "0.95 eV"}, "conduction offset": {"bar": "missed, with a mean error in a change of 0.70 eV, against a bar of 0.35 and 1.42 for predicting no change", "least_change_taken_as_resolved": "0.95 eV"}}}, "known_limit": "Where our DFT code holds a lanthanide's 4f shell in the core, it uses pslibrary's PAW files with an added f projector. That projector was set by agreement with VASP, so a repeat in VASP isn't wholly independent.", "warnings": ["The 4f electrons of Gd are held in the core, as for a trivalent atom, by pslibrary's PAW files with an added f projector that was set by agreement with VASP.", "Nothing tests how far the two crystals would react in time, or whether this interface could be grown. Other faces, endings or oxygen contents can give very different values."], "caution": "Some of these results are doubtful; see the notes after them.", "substrate": {"formula": "CdP2", "space_group": "Pna2_1", "lattice_lengths_A": [9.919, 5.402, 5.17], "face": "(010)", "cells_in_the_ending": 1, "outer_planes_before_relaxing": "Cd, P at 0.9 Å, P at 1.8 Å, CdP at 2.6 Å (the cut goes through a plane of P₂, and leaves it partly filled, with P)", "on_the_relaxed_bare_face": "each element's outermost atom lies at a depth of 0.0 Å for Cd and 0.3 Å for P", "hse06_gap_eV": 2.12, "r2scan_rvv10_gap_without_spin_orbit_coupling_eV": 1.6, "spin_orbit_coupling_included": true, "bare_ionisation_energy_eV": 4.51, "bare_electron_affinity_eV": 2.39}, "film": {"formula": "GdVO4", "space_group": "I4_1/amd", "lattice_lengths_A": [7.159, 7.159, 6.317], "face": "(110)", "cells_in_the_ending": 1, "outer_planes_before_relaxing": "O₂, GdV at 0.9 Å, O₂ at 1.9 Å, O₂ at 2.5 Å", "on_the_relaxed_bare_face": "each element's outermost atom lies at a depth of 0.0 Å for O, 0.9 Å for V and 1.0 Å for Gd", "note": "The lattice lengths are the unstrained crystal's, and the bare levels the strained film's.", "hse06_gap_eV": 4.46, "r2scan_rvv10_gap_without_spin_orbit_coupling_eV": 3.31, "spin_orbit_coupling_included": true, "bare_ionisation_energy_eV": 8.65, "bare_electron_affinity_eV": 4.19}, "fit": "3 cells of GdVO₄(110) on 2 of CdP₂(010), with [1-10] along [001], in 102.6 Å² and 228 atoms; the film is strained by +4.7% and +2.1% in the plane and −3.8% along its normal", "values": {"valence_offset_eV": -3.61, "conduction_offset_eV": -1.27, "work_of_separation_J_per_m2": 0.48, "shortest_distance_across_A": 2.14, "interface_dipole_eV": 0.52, "alignment": "staggered (type II), with the lower conduction edge in GdVO₄ and the higher valence edge in CdP₂"}, "standard_errors": {}, "definitions": {"valence_offset_eV": "The film's valence edge less the substrate's.", "conduction_offset_eV": "The film's conduction edge less the substrate's.", "work_of_separation_J_per_m2": "The energy to part the interface into two relaxed slabs, with the film still strained.", "shortest_distance_across_A": "The shortest distance between an atom of the substrate and one of the film.", "interface_dipole_eV": "How far joining raises the film's levels against the substrate's, from where a common vacuum level puts them."}, "search": ["the learned potential PET-MAD, with D3's dispersion, relaxed 32 placings, and has a work of separation of 0.67 J/m² for this one", "CdP₂ ends, before relaxing and in one cell of its face, in Cd, P at 0.9 Å, P at 1.8 Å, CdP at 2.6 Å (the cut goes through a plane of P₂, and leaves it partly filled, with P)", "GdVO₄ ends, before relaxing and in one cell of its face, in O₂, GdV at 0.9 Å, O₂ at 1.9 Å, O₂ at 2.5 Å", "the potential has no spin, and was given Y in place of Gd"], "other_endings": [], "bonding": "shortest distance across 2.14 Å (O–Cd, the film's atom first); contacts within 1.17 times their covalent radii and 0.7 Å of both atoms' shortest: O–Cd 2.9 per nm² at 2.14–2.25 Å, Gd–P 1.9 per nm² at 2.91–3.04 Å", "structure": {"cell_A": [[-10.34, 0.0, 0.0], [-5.17, -9.919, 0.0], [0.0, 0.0, 53.76]], "symbols": "Cd P P P Cd P P Cd P P Cd P P Cd P P Cd P P Cd P P Cd P P Cd P P Cd P P Cd P P Cd P P Cd P P P Cd Cd P P P Cd P P Cd P P Cd P P Cd P P Cd P P Cd P P Cd P P Cd P P Cd P P Cd P P Cd P P Cd P P P Cd O O Gd V O O O O Gd V O O O O Gd V O O O O Gd V O O O O Gd V O O O O Gd V O O O O Gd V O O O O Gd V O O O O Gd V O O O O Gd V O O O O Gd V O O O O Gd V O O O O Gd V O O O O Gd V O O O O Gd V O O O O Gd V O O O O Gd V O O O O Gd V O O O O Gd V O O O O Gd V O O O O Gd V O O O O Gd V O O O O Gd V O O O O Gd V O O", "substrate_atoms": 84, "positions_from_the_learned_potential_A": [[-10.47, -8.71, 7.27], [-7.18, -0.33, 7.69], [-8.48, -8.75, 8.75], [-5.92, -1.35, 9.15], [-7.95, -6.57, 9.92], [-4.47, -0.0, 10.19], [-9.67, -4.74, 10.31], [-7.7, -1.55, 11.02], [-5.92, -6.11, 11.36], [-8.57, -3.76, 11.92], [-10.35, -8.41, 12.17], [-7.0, -4.99, 12.88], [-6.98, -0.06, 13.09], [-10.34, -3.44, 13.78], [-8.55, -8.73, 14.0], [-5.96, -1.19, 14.64], [-7.75, -6.48, 14.86], [-9.57, -9.86, 15.55], [-9.57, -4.9, 15.79], [-7.75, -1.52, 16.48], [-5.96, -6.15, 16.7], [-8.55, -3.77, 17.34], [-10.34, -8.4, 17.56], [-6.98, -5.02, 18.25], [-6.98, -0.06, 18.5], [-10.34, -3.44, 19.18], [-8.55, -8.73, 19.4], [-5.96, -1.19, 20.04], [-7.75, -6.48, 20.26], [-9.56, -9.88, 20.93], [-9.56, -4.88, 21.2], [-7.82, -1.49, 21.87], [-5.98, -6.1, 22.18], [-8.54, -3.76, 22.77], [-10.37, -8.37, 22.85], [-6.99, -5.0, 23.78], [-12.24, -9.89, 23.8], [-10.6, -3.55, 24.29], [-8.47, -8.35, 24.6], [-5.88, -1.01, 25.29], [-9.85, -9.22, 26.05], [-7.86, -2.34, 26.61], [-5.3, -8.71, 7.27], [-2.01, -0.33, 7.69], [-13.65, -8.75, 8.75], [-0.75, -1.35, 9.15], [-13.12, -6.57, 9.92], [-9.64, -0.0, 10.19], [-4.5, -4.74, 10.31], [-2.53, -1.55, 11.02], [-11.09, -6.11, 11.36], [-3.4, -3.76, 11.92], [-5.18, -8.41, 12.17], [-12.17, -4.99, 12.88], [-1.81, -0.06, 13.09], [-5.17, -3.44, 13.78], [-13.72, -8.73, 14.0], [-0.79, -1.19, 14.64], [-12.92, -6.48, 14.86], [-14.74, -9.86, 15.55], [-4.4, -4.9, 15.79], [-2.58, -1.52, 16.48], [-11.13, -6.15, 16.7], [-3.38, -3.77, 17.34], [-5.17, -8.4, 17.56], [-12.15, -5.02, 18.25], [-1.81, -0.06, 18.5], [-5.17, -3.44, 19.18], [-13.72, -8.73, 19.4], [-0.79, -1.19, 20.04], [-12.92, -6.48, 20.26], [-14.78, -9.79, 20.96], [-4.41, -4.92, 21.16], [-2.58, -1.51, 21.87], [-11.16, -6.13, 22.06], [-3.28, -3.83, 22.66], [-5.03, -8.29, 23.18], [-12.31, -5.3, 23.7], [-7.02, -9.84, 23.76], [-5.22, -3.12, 24.11], [-13.66, -8.8, 25.06], [-0.93, -1.31, 25.2], [-9.5, -0.44, 26.21], [-2.76, -0.65, 26.73], [-12.44, -8.92, 46.49], [-8.77, -8.09, 46.49], [-13.19, -6.85, 45.41], [-8.02, -6.85, 45.62], [-14.2, -9.01, 44.69], [-7.0, -7.99, 44.69], [-4.49, -6.32, 44.05], [-1.2, -0.76, 44.06], [-5.43, -8.5, 43.19], [-5.43, -5.2, 43.15], [-6.37, -6.3, 42.24], [-9.68, -0.79, 42.23], [-7.09, -9.03, 41.67], [-14.12, -7.97, 41.66], [-8.02, -6.85, 40.75], [-13.19, -6.85, 40.75], [-8.94, -9.03, 39.83], [-12.26, -7.98, 39.84], [-14.85, -9.63, 39.23], [-6.35, -7.37, 39.24], [-5.43, -5.2, 38.32], [-5.43, -8.5, 38.32], [-6.38, -9.62, 37.41], [-4.49, -7.39, 37.4], [-12.25, -9.04, 36.79], [-8.96, -7.97, 36.79], [-13.19, -6.85, 35.88], [-8.02, -6.85, 35.88], [-14.11, -9.03, 34.96], [-7.09, -7.98, 34.97], [-4.51, -6.33, 34.36], [-1.18, -0.76, 34.36], [-5.43, -8.5, 33.45], [-5.43, -5.2, 33.45], [-6.37, -6.32, 32.53], [-9.66, -0.79, 32.48], [-7.16, -9.07, 31.93], [-14.09, -7.95, 31.92], [-8.05, -6.83, 31.11], [-13.13, -6.87, 31.03], [-8.97, -8.97, 30.02], [-12.22, -8.03, 30.1], [-14.73, -9.63, 29.49], [-6.28, -7.32, 29.79], [-5.49, -5.36, 28.93], [-5.48, -8.45, 28.73], [-6.62, -9.55, 28.14], [-4.88, -7.25, 27.7], [-2.1, -2.31, 46.49], [-8.77, -1.47, 46.49], [-2.85, -0.24, 45.41], [-8.02, -0.24, 45.62], [-3.86, -2.4, 44.69], [-7.0, -1.38, 44.69], [-9.66, -9.63, 44.05], [-6.37, -4.07, 44.06], [-5.43, -1.89, 43.19], [-10.6, -8.5, 43.15], [-11.54, -9.6, 42.24], [-4.51, -4.09, 42.23], [-7.09, -2.42, 41.67], [-3.78, -1.36, 41.66], [-8.02, -0.24, 40.75], [-2.85, -0.24, 40.75], [-8.94, -2.41, 39.83], [-1.92, -1.37, 39.84], [-4.51, -3.02, 39.23], [-6.35, -0.76, 39.24], [-10.6, -8.5, 38.32], [-5.43, -1.89, 38.32], [-6.38, -3.01, 37.41], [-4.49, -0.77, 37.4], [-1.91, -2.42, 36.79], [-8.96, -1.36, 36.79], [-2.85, -0.24, 35.88], [-8.02, -0.24, 35.88], [-3.77, -2.41, 34.96], [-7.09, -1.37, 34.97], [-9.68, -9.63, 34.36], [-6.35, -4.07, 34.36], [-5.43, -1.89, 33.45], [-10.6, -8.5, 33.45], [-11.53, -9.62, 32.51], [-4.46, -4.09, 32.55], [-7.07, -2.42, 31.89], [-3.87, -1.29, 31.88], [-7.93, -0.27, 30.99], [-2.92, -0.21, 30.98], [-8.87, -2.38, 30.03], [-1.98, -1.42, 30.14], [-4.78, -3.31, 29.88], [-6.21, -0.77, 29.19], [-10.58, -8.16, 28.72], [-5.39, -2.24, 28.68], [-6.33, -3.44, 27.78], [-4.02, -1.97, 27.81], [-7.27, -5.61, 46.49], [-3.6, -4.78, 46.49], [-8.02, -3.54, 45.41], [-2.85, -3.54, 45.62], [-9.03, -5.71, 44.69], [-12.17, -4.68, 44.69], [-9.66, -3.02, 44.05], [-11.54, -7.38, 44.06], [-10.6, -5.2, 43.19], [-10.6, -1.89, 43.15], [-11.54, -2.99, 42.24], [-9.68, -7.4, 42.23], [-12.26, -5.73, 41.67], [-8.95, -4.67, 41.66], [-2.85, -3.54, 40.75], [-8.02, -3.54, 40.75], [-3.77, -5.72, 39.83], [-7.09, -4.67, 39.84], [-9.68, -6.33, 39.23], [-11.52, -4.07, 39.24], [-10.6, -1.89, 38.32], [-10.6, -5.2, 38.32], [-11.55, -6.31, 37.41], [-9.66, -4.08, 37.4], [-7.08, -5.73, 36.79], [-3.79, -4.66, 36.79], [-8.02, -3.54, 35.88], [-2.85, -3.54, 35.88], [-8.94, -5.72, 34.96], [-12.26, -4.67, 34.97], [-9.68, -3.02, 34.36], [-11.52, -7.37, 34.36], [-10.6, -5.2, 33.45], [-10.6, -1.89, 33.45], [-11.55, -3.02, 32.54], [-9.7, -7.36, 32.51], [-12.22, -5.73, 31.91], [-9.02, -4.59, 31.95], [-2.82, -3.57, 31.07], [-8.04, -3.54, 31.04], [-3.66, -5.76, 30.06], [-7.19, -4.75, 30.18], [-9.54, -6.22, 29.39], [-11.49, -3.93, 29.45], [-10.58, -1.76, 28.83], [-10.5, -5.01, 28.49], [-11.38, -6.16, 27.66], [-9.71, -3.8, 27.54]], "relaxed_positions_A": [[-10.47, -8.71, 7.27], [-7.18, -0.33, 7.69], [-8.48, -8.75, 8.75], [-5.92, -1.35, 9.15], [-7.95, -6.57, 9.92], [-4.47, -0.0, 10.19], [-9.67, -4.74, 10.31], [-7.7, -1.55, 11.02], [-5.92, -6.11, 11.36], [-8.57, -3.76, 11.92], [-10.35, -8.41, 12.17], [-7.0, -4.99, 12.88], [-6.98, -0.06, 13.09], [-10.34, -3.44, 13.78], [-8.55, -8.73, 14.0], [-5.96, -1.19, 14.64], [-7.75, -6.48, 14.86], [-9.57, -9.86, 15.55], [-9.57, -4.9, 15.79], [-7.75, -1.52, 16.48], [-5.96, -6.15, 16.7], [-8.55, -3.77, 17.34], [-10.34, -8.4, 17.56], [-6.98, -5.02, 18.25], [-6.98, -0.06, 18.5], [-10.34, -3.44, 19.18], [-8.55, -8.73, 19.4], [-5.96, -1.19, 20.04], [-7.75, -6.48, 20.26], [-9.56, -9.88, 20.94], [-9.55, -4.86, 21.22], [-7.81, -1.48, 21.84], [-5.98, -6.11, 22.19], [-8.52, -3.75, 22.79], [-10.31, -8.35, 22.86], [-7.0, -5.03, 23.81], [-12.24, -9.86, 23.78], [-10.59, -3.6, 24.27], [-8.42, -8.3, 24.63], [-5.82, -0.97, 25.19], [-9.81, -9.21, 26.05], [-7.72, -2.28, 26.45], [-5.3, -8.71, 7.27], [-2.01, -0.33, 7.69], [-13.65, -8.75, 8.75], [-0.75, -1.35, 9.15], [-13.12, -6.57, 9.92], [-9.64, -0.0, 10.19], [-4.5, -4.74, 10.31], [-2.53, -1.55, 11.02], [-11.09, -6.11, 11.36], [-3.4, -3.76, 11.92], [-5.18, -8.41, 12.17], [-12.17, -4.99, 12.88], [-1.81, -0.06, 13.09], [-5.17, -3.44, 13.78], [-13.72, -8.73, 14.0], [-0.79, -1.19, 14.64], [-12.92, -6.48, 14.86], [-14.74, -9.86, 15.55], [-4.4, -4.9, 15.79], [-2.58, -1.52, 16.48], [-11.13, -6.15, 16.7], [-3.38, -3.77, 17.34], [-5.17, -8.4, 17.56], [-12.15, -5.02, 18.25], [-1.81, -0.06, 18.5], [-5.17, -3.44, 19.18], [-13.72, -8.73, 19.4], [-0.79, -1.19, 20.04], [-12.92, -6.48, 20.26], [-14.78, -9.8, 20.97], [-4.41, -4.91, 21.18], [-2.58, -1.53, 21.85], [-11.15, -6.14, 22.06], [-3.25, -3.85, 22.68], [-5.02, -8.3, 23.17], [-12.31, -5.35, 23.72], [-7.02, -9.84, 23.77], [-5.24, -3.16, 24.07], [-13.66, -8.79, 25.1], [-0.9, -1.33, 25.18], [-9.49, -0.47, 26.22], [-2.76, -0.73, 26.7], [-12.45, -8.93, 46.53], [-8.77, -8.09, 46.53], [-13.2, -6.86, 45.45], [-8.03, -6.86, 45.66], [-14.21, -9.02, 44.73], [-7.01, -8.0, 44.73], [-4.5, -6.33, 44.09], [-1.2, -0.77, 44.1], [-5.44, -8.51, 43.23], [-5.44, -5.2, 43.18], [-6.37, -6.31, 42.28], [-9.68, -0.79, 42.27], [-7.1, -9.04, 41.7], [-14.12, -7.98, 41.7], [-8.02, -6.86, 40.79], [-13.19, -6.86, 40.79], [-8.95, -9.03, 39.87], [-12.27, -7.99, 39.88], [-14.85, -9.64, 39.27], [-6.36, -7.38, 39.27], [-5.44, -5.2, 38.36], [-5.44, -8.51, 38.36], [-6.38, -9.63, 37.45], [-4.5, -7.39, 37.44], [-12.26, -9.04, 36.83], [-8.97, -7.98, 36.83], [-13.19, -6.86, 35.92], [-8.02, -6.86, 35.92], [-14.12, -9.03, 35.0], [-7.1, -7.99, 35.01], [-4.51, -6.33, 34.4], [-1.19, -0.77, 34.4], [-5.44, -8.51, 33.48], [-5.44, -5.2, 33.48], [-6.38, -6.31, 32.57], [-9.67, -0.82, 32.53], [-7.15, -9.08, 31.97], [-14.1, -7.94, 31.95], [-8.06, -6.84, 31.08], [-13.15, -6.87, 31.04], [-8.96, -8.97, 30.06], [-12.24, -8.02, 30.12], [-14.75, -9.64, 29.5], [-6.28, -7.34, 29.77], [-5.5, -5.37, 28.84], [-5.48, -8.48, 28.7], [-6.64, -9.56, 28.14], [-4.9, -7.28, 27.67], [-2.11, -2.31, 46.53], [-8.77, -1.48, 46.53], [-2.86, -0.24, 45.45], [-8.03, -0.24, 45.66], [-3.87, -2.41, 44.73], [-7.01, -1.38, 44.73], [-9.67, -9.64, 44.09], [-6.37, -4.08, 44.1], [-5.44, -1.9, 43.23], [-10.61, -8.51, 43.18], [-11.54, -9.61, 42.28], [-4.51, -4.1, 42.27], [-7.1, -2.43, 41.7], [-3.78, -1.37, 41.7], [-8.02, -0.24, 40.79], [-2.85, -0.24, 40.79], [-8.95, -2.42, 39.87], [-1.93, -1.37, 39.88], [-4.51, -3.03, 39.27], [-6.36, -0.77, 39.27], [-10.61, -8.51, 38.36], [-5.44, -1.9, 38.36], [-6.38, -3.02, 37.45], [-4.5, -0.78, 37.44], [-1.92, -2.43, 36.83], [-8.97, -1.36, 36.83], [-2.85, -0.24, 35.92], [-8.02, -0.24, 35.92], [-3.78, -2.42, 35.0], [-7.1, -1.37, 35.01], [-9.68, -9.64, 34.4], [-6.36, -4.07, 34.4], [-5.44, -1.9, 33.48], [-10.61, -8.51, 33.48], [-11.54, -9.62, 32.56], [-4.46, -4.11, 32.61], [-7.07, -2.45, 31.92], [-3.86, -1.3, 31.91], [-7.92, -0.28, 30.95], [-2.9, -0.22, 31.0], [-8.88, -2.4, 30.07], [-1.95, -1.41, 30.17], [-4.84, -3.32, 29.96], [-6.26, -0.76, 29.27], [-10.59, -8.18, 28.66], [-5.41, -2.23, 28.76], [-6.3, -3.39, 27.78], [-4.01, -1.88, 27.99], [-7.28, -5.62, 46.53], [-3.6, -4.79, 46.53], [-8.03, -3.55, 45.45], [-2.86, -3.55, 45.66], [-9.04, -5.72, 44.73], [-12.18, -4.69, 44.73], [-9.67, -3.02, 44.09], [-11.54, -7.38, 44.1], [-10.61, -5.2, 43.23], [-10.61, -1.9, 43.18], [-11.54, -3.0, 42.28], [-9.68, -7.41, 42.27], [-12.27, -5.73, 41.7], [-8.95, -4.67, 41.7], [-2.85, -3.55, 40.79], [-8.02, -3.55, 40.79], [-3.78, -5.73, 39.87], [-7.1, -4.68, 39.88], [-9.68, -6.33, 39.27], [-11.53, -4.07, 39.27], [-10.61, -1.9, 38.36], [-10.61, -5.2, 38.36], [-11.55, -6.32, 37.45], [-9.67, -4.09, 37.44], [-7.09, -5.74, 36.83], [-3.8, -4.67, 36.83], [-8.02, -3.55, 35.92], [-2.85, -3.55, 35.92], [-8.95, -5.73, 35.0], [-12.27, -4.68, 35.01], [-9.68, -3.03, 34.4], [-11.53, -7.38, 34.4], [-10.61, -5.2, 33.48], [-10.61, -1.9, 33.48], [-11.56, -3.01, 32.59], [-9.7, -7.38, 32.57], [-12.23, -5.75, 31.94], [-9.01, -4.6, 31.98], [-2.82, -3.56, 31.04], [-8.04, -3.55, 31.05], [-3.68, -5.76, 30.08], [-7.21, -4.76, 30.17], [-9.55, -6.24, 29.4], [-11.52, -3.96, 29.47], [-10.58, -1.78, 28.74], [-10.53, -5.03, 28.5], [-11.4, -6.17, 27.66], [-9.76, -3.82, 27.56]], "largest_force_eV_per_A": 0.043}, "notes_on_the_results": {"warnings": ["CdP₂'s bare levels, and so the dipole, are those of its partly filled plane, and may be far from a real surface's. So may the line-up, where the crystals hardly bond.", "In the slab of GdVO₄, the elements' potentials have shifted from the bulk's by amounts that differ by 0.37 eV, and their mean places its edges.", "The joined cell has rearranged, moving an atom of O in GdVO₄ by 1.2 Å, and another search could end elsewhere."]}, "run_times": ["structure search with the learned potential PET-MAD and D3 (228 atoms): 608 s on 16 vCPUs (AMD EPYC).", "r²SCAN+rVV10 potentials and edges of a bulk crystal in our DFT code (12 atoms): 7 s on 16 vCPUs (AMD EPYC).", "HSE06 band edges of a bulk crystal in our DFT code (12 atoms): 13 s on 16 vCPUs (AMD EPYC).", "r²SCAN+rVV10 potentials and edges of a bulk crystal in our DFT code (12 atoms): 6 s on 16 vCPUs (AMD EPYC).", "HSE06 band edges of a bulk crystal in our DFT code (12 atoms): 31 s on 16 vCPUs (AMD EPYC).", "r²SCAN+rVV10 relaxation of a slab in our DFT code, 2 runs (144 to 228 atoms): 882 to 4,464 s each on 16 vCPUs (AMD EPYC).", "r²SCAN+rVV10 single point of a slab in our DFT code, 2 runs (144 to 228 atoms): 527 to 2,425 s each on 16 vCPUs (AMD EPYC, Intel Xeon).", "r²SCAN+rVV10 relaxation of a slab in our DFT code (84 atoms): 64 s on 16 vCPUs (AMD EPYC).", "r²SCAN+rVV10 single point of a slab in our DFT code (84 atoms): 39 s on 16 vCPUs (AMD EPYC)."]}